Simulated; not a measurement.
{"formula": "Sr2SnN2", "space_group": "Cmce", "property": "phonon spectrum", "method": {"name": "harmonic phonons by finite displacements in r²SCAN", "program": "The DFT code for the forces and phonopy 4.13 for the interpolation, with our own scripts for the force constants and sums", "known_error": "In our tests on crystals that r²SCAN makes metals without moments, the entropy at 298 K was typically 2% from the measured one and at worst 13% too low (13 crystals), the highest optical frequency at Γ, without any longitudinal shift, typically 4% and at worst 14% (14), and the zone's boundary wasn't tested."}, "notes": ["The force constants are from frozen waves at 6 distinct wavevectors, on a superlattice that is at least 10 Å across.", "The electrons are smeared by 0.15 eV, which weakens any anomaly that comes from the Fermi surface.", "The sums over the modes are given whether or not the crystal survives to each temperature, and leave out anharmonicity, thermal expansion and the electrons' part.", "The k-points can move a metal's low modes far: in our tests a denser mesh raised one by half in one metal, and made a large imaginary one real in another.", "An instability that the Fermi surface causes between the calculated wavevectors could be missed, as could a weak one to a uniform strain.", "The Debye temperature is that of a Debye spectrum with the same mean frequency, and can lie far from the usual one, which rests on the sound waves.", "The dispersion's lines are in the reciprocal axes of the conventional cell, and run from Γ up to the wave that doubles the primitive cell. A point with * is interpolated, which is least sure for the lowest branches, and can make a real mode imaginary.", "Wavevectors q are in the reciprocal axes of the conventional cell. After ≡ comes the shortest equivalent one.", "The values leave out spin–orbit coupling."], "caution": "Some of these results are doubtful; see the notes after them.", "structure": {"cell": {"a": 5.435, "b": 11.75, "c": 12.643}, "sites": [["Sr", "8f", 0, 0.0422, 0.1403], ["Sr", "8f", 0, 0.1414, 0.55], ["Sn", "8f", 0, 0.2433, 0.3153], ["N", "8f", 0, 0.0708, 0.3586], ["N", "8f", 0, 0.1553, 0.949]], "relaxed_in": "r²SCAN", "starting_structure": "a guess, made by putting other elements into another crystal's structure, and relaxing or resizing it with learned potentials"}, "values": {"has_imaginary_modes": false, "highest_frequency_cm-1": 574, "optical_frequencies_at_gamma_cm-1": [59, 66, 67, 77, 90, 93, 95, 98, 103, 103, 105, 106, 110, 127, 128, 129, 135, 136, 136, 141, 145, 149, 154, 154, 156, 158, 164, 166, 174, 183, 184, 184, 187, 231, 242, 257, 257, 266, 279, 282, 301, 303, 308, 311, 313, 331, 364, 389, 392, 492, 492, 494, 500, 536, 536, 570, 574], "frequencies_at_zone_boundary_cm-1": {"q = (0, 0, 1/2)": [36, 36, 37, 37, 56, 56, 84, 84, 87, 87, 98, 98, 112, 112, 115, 115, 122, 122, 134, 134, 135, 135, 145, 145, 150, 150, 156, 156, 165, 165, 170, 170, 179, 179, 188, 188, 237, 237, 255, 255, 271, 271, 296, 296, 304, 304, 312, 312, 355, 355, 391, 391, 493, 493, 496, 496, 538, 538, 572, 572], "q = (1, 0, 0) ≡ (0, 1, 0)": [60, 65, 72, 76, 83, 84, 86, 96, 96, 98, 100, 103, 104, 105, 111, 114, 114, 116, 119, 121, 123, 123, 129, 141, 145, 152, 153, 154, 162, 167, 169, 169, 176, 179, 184, 186, 240, 242, 246, 249, 254, 281, 291, 293, 301, 311, 315, 332, 353, 362, 373, 391, 499, 511, 514, 524, 529, 536, 561, 572], "q = (1, 0, 1/2) ≡ (0, 1, 1/2)": [67, 67, 71, 71, 84, 84, 88, 88, 99, 99, 103, 103, 106, 106, 113, 113, 114, 114, 120, 120, 120, 120, 141, 141, 143, 143, 150, 150, 167, 167, 173, 173, 177, 177, 184, 184, 242, 242, 246, 246, 263, 263, 296, 296, 307, 307, 321, 321, 358, 358, 384, 384, 503, 503, 520, 520, 532, 532, 567, 567], "q = (1/2, 1/2, 0)": [75, 75, 80, 80, 85, 85, 87, 87, 92, 92, 98, 98, 105, 105, 111, 111, 114, 114, 120, 120, 132, 132, 143, 143, 145, 145, 154, 154, 172, 172, 176, 176, 185, 185, 191, 191, 283, 283, 286, 286, 293, 293, 303, 303, 326, 326, 341, 341, 376, 376, 401, 401, 500, 500, 506, 506, 538, 538, 557, 557], "q = (1/2, 1/2, 1/2)": [75, 75, 80, 80, 86, 86, 87, 87, 93, 93, 98, 98, 104, 104, 104, 104, 121, 121, 122, 122, 134, 134, 140, 140, 143, 143, 154, 154, 174, 174, 178, 178, 183, 183, 191, 191, 283, 283, 286, 286, 298, 298, 298, 298, 331, 331, 333, 333, 377, 377, 401, 401, 501, 501, 505, 505, 538, 538, 556, 556]}, "dispersion_cm-1": {"(ζ, 0, 0)": {"ζ = 0": [0, 0, 0, 59, 66, 67, 77, 90, 93, 95, 98, 103, 103, 105, 106, 110, 127, 128, 129, 135, 136, 137, 141, 145, 149, 154, 154, 156, 158, 164, 166, 174, 183, 184, 184, 187, 231, 241, 257, 257, 266, 279, 282, 301, 303, 308, 311, 313, 331, 364, 389, 392, 492, 492, 494, 500, 536, 536, 570, 574], "ζ = 1/2*": [74, 74, 80, 82, 82, 85, 89, 89, 90, 91, 93, 100, 105, 108, 108, 110, 115, 118, 120, 124, 129, 130, 137, 138, 142, 150, 159, 168, 169, 169, 173, 181, 184, 187, 188, 190, 282, 286, 287, 288, 292, 297, 302, 304, 309, 333, 336, 347, 373, 391, 391, 396, 498, 499, 505, 515, 535, 537, 554, 561], "ζ = 1": [60, 65, 72, 76, 83, 84, 86, 96, 96, 98, 100, 103, 104, 105, 111, 114, 114, 116, 119, 121, 123, 123, 129, 141, 145, 152, 153, 154, 162, 167, 169, 169, 176, 179, 184, 186, 240, 242, 246, 249, 254, 281, 291, 293, 301, 311, 315, 332, 353, 362, 373, 391, 499, 511, 514, 524, 529, 536, 561, 572]}, "(0, ζ, 0)": {"ζ = 0": [0, 0, 0, 59, 66, 67, 77, 90, 93, 95, 98, 103, 103, 105, 106, 110, 127, 128, 129, 135, 136, 137, 141, 145, 149, 154, 154, 156, 158, 164, 166, 174, 183, 184, 184, 187, 231, 241, 257, 257, 266, 279, 282, 301, 303, 308, 311, 313, 331, 364, 389, 392, 492, 492, 494, 500, 536, 536, 570, 574], "ζ = 1/2*": [38, 40, 65, 71, 74, 75, 77, 81, 92, 94, 98, 101, 109, 111, 112, 113, 118, 125, 126, 127, 128, 133, 137, 138, 146, 151, 151, 158, 161, 166, 168, 176, 178, 180, 185, 186, 235, 242, 252, 255, 256, 278, 288, 301, 305, 306, 311, 325, 344, 358, 386, 392, 495, 499, 503, 509, 534, 537, 565, 574], "ζ = 1": [60, 65, 72, 76, 83, 84, 86, 96, 96, 98, 100, 103, 104, 105, 111, 114, 114, 116, 119, 121, 123, 123, 129, 141, 145, 152, 153, 154, 162, 167, 169, 169, 176, 179, 184, 186, 240, 242, 246, 249, 254, 281, 291, 293, 301, 311, 315, 332, 353, 362, 373, 391, 499, 511, 514, 524, 529, 536, 561, 572]}, "(0, 0, ζ)": {"ζ = 0": [0, 0, 0, 59, 66, 67, 77, 90, 93, 95, 98, 103, 103, 105, 106, 110, 127, 128, 129, 135, 136, 137, 141, 145, 149, 154, 154, 156, 158, 164, 166, 174, 183, 184, 184, 187, 231, 241, 257, 257, 266, 279, 282, 301, 303, 308, 311, 313, 331, 364, 389, 392, 492, 492, 494, 500, 536, 536, 570, 574], "ζ = 1/4*": [18, 19, 30, 52, 53, 78, 78, 78, 91, 94, 97, 101, 107, 108, 112, 113, 125, 125, 132, 135, 135, 138, 139, 148, 150, 151, 154, 157, 162, 164, 169, 172, 181, 182, 186, 189, 233, 241, 256, 256, 267, 274, 289, 301, 302, 306, 311, 313, 340, 363, 390, 392, 492, 493, 493, 499, 537, 537, 570, 574], "ζ = 1/2": [36, 36, 37, 37, 56, 56, 84, 84, 87, 87, 98, 98, 112, 112, 115, 115, 122, 122, 134, 134, 135, 135, 145, 145, 150, 150, 156, 156, 165, 165, 170, 170, 179, 179, 188, 188, 237, 237, 255, 255, 271, 271, 296, 296, 304, 304, 312, 312, 355, 355, 391, 391, 493, 493, 496, 496, 538, 538, 572, 572]}}, "density_of_states": {"bin_width_cm-1": 40, "percent_of_modes": [1, 7, 22, 16, 14, 0, 6, 10, 4, 6, 0, 0, 6, 5, 2]}, "mean_frequency_cm-1": 228, "mean_frequency_by_element_cm-1": {"Sr": 131, "Sn": 141, "N": 370}, "debye_temperature_of_the_mean_frequency_K": 438, "widest_gap_cm-1": 91, "branch_groups": [{"branches": 36, "range_cm-1": [0, 191], "kinetic_energy_percent": {"Sr": 65, "Sn": 31}}, {"branches": 16, "range_cm-1": [231, 401], "kinetic_energy_percent": {"N": 96}}, {"branches": 6, "range_cm-1": [492, 539], "kinetic_energy_percent": {"N": 92}}, {"branches": 2, "range_cm-1": [553, 574], "kinetic_energy_percent": {"N": 94}}], "zero_point_energy_meV_per_atom": 42.5, "vibrational_free_energy_meV_per_atom": {"50 K": 42, "100 K": 39, "200 K": 23, "298 K": -3, "600 K": -123, "1000 K": -340}, "vibrational_entropy_J_per_K_mol_atoms": {"50 K": 2.9, "100 K": 9.6, "200 K": 21.0, "298 K": 29.3, "600 K": 45.6, "1000 K": 58.0}, "isochoric_heat_capacity_J_per_K_mol_atoms": {"50 K": 6.2, "100 K": 13.1, "200 K": 19.5, "298 K": 22.0, "600 K": 24.1, "1000 K": 24.6}, "isochoric_specific_heat_at_298_K_J_per_g_K": 0.341, "mean_on_site_force_constant_N_per_m": {"Sr": 100, "Sn": 206, "N": 125}, "rms_displacement_along_one_axis_at_298_K_Å": {"Sr": 0.088, "Sn": 0.081, "N": 0.092}, "rms_displacement_along_one_axis_at_0_K_Å": {"Sr": 0.041, "Sn": 0.036, "N": 0.062}, "rms_displacement_by_axis_at_298_K_Å": {"Sr": {"a": 0.087, "b": 0.086, "c": 0.09}, "Sn": {"a": 0.088, "b": 0.077, "c": 0.078}, "N": {"a": 0.098, "b": 0.084, "c": 0.093}}}, "ground_state": {"method": "r²SCAN", "program": "dft", "energy_above_hull_meV_per_atom": 5, "magnetic_order": "none"}, "notes_on_the_results": {"notes": ["The zone's boundary is listed only where a wave doubles the cell. The softest mode there has 57% of its kinetic energy on Sr and 35% on Sn, and moves the atoms mostly along b.", "It's calculated as a metal, without LO–TO splitting, so if the real crystal has a gap, the top of each band of modes may be too low.", "The remaining notes are on the crystal's structure and ground state.", "The crystal lies 5 meV per atom above another structure of this formula, one built by analogy with a form of Sr₂GeN₂, in space group P4_2/mbc.", "The ground state's bands, in r²SCAN, touch or overlap only slightly, and that functional can close a real gap."]}, "run_times": {"this_property": ["r²SCAN single point, 86 runs: from 18 s (20 atoms, 128 k-points) to 2.6 min (40 atoms, 64 k-points) on 16 vCPUs, summing to 79 min.", "phonopy, phonon spectrum and thermal properties from given force constants (20 atoms): 2 s on 4 vCPUs (AMD EPYC).", "phonopy, phonon density of states from given force constants (20 atoms): 2 s on 4 vCPUs (AMD EPYC).", "phonopy, phonon dispersion from given force constants (20 atoms): 2 s on 4 vCPUs (AMD EPYC).", "Together these used 21 vCPU-hours."]}}